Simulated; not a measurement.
{"formula": "FrGeH3", "space_group": "Pmn2_1", "property": "effective masses", "method": {"name": "r²SCAN+rVV10 without spin–orbit coupling or phonons, as the bare bands' conductivity masses, averaged over each edge's carriers at 300 K", "program": "The DFT code and BoltzTraP2 26.3.1", "known_error": "In our tests against HSE06 with spin–orbit coupling, r²SCAN's mean masses were 8% off for the electrons of 12 semiconductors and 13% off for the holes of nine, which were mostly too light."}, "notes": ["A carrier's mass is the harmonic mean over directions.", "The distance to the next band is the least at one k-point, among the states within 0.1 eV of the edge.", "Coordinates of k are in the reciprocal axes of the conventional cell.", "The remaining notes are on the crystal's structure and ground state.", "Nearly all the compounds of Fr from which the hull is built are copies of like elements' compounds, so a missing competing phase is likelier than usual.", "The gap in r²SCAN+rVV10 is typically 20 to 30% too narrow, by our tests."], "caution": "Some of these results are doubtful; see the notes after them.", "structure": {"cell": {"a": 6.584, "b": 4.661, "c": 6.496}, "sites": [["Fr", "2a", 0, 0.0014, 0], ["Ge", "2a", 0, 0.5252, 0.5062], ["H", "2a", 0, 0.1814, 0.5094], ["H", "4b", 0.1742, 0.5305, 0.3335]], "relaxed_in": "r²SCAN+rVV10", "starting_structure": "a guess, made by putting other elements into another crystal's structure, with its cell estimated from like compounds, by learned potentials and a fit to DFT's volumes"}, "values": {"electron_mass_mₑ": 0.65, "electron_masses_by_direction_mₑ": {"along b": 0.38, "along a": 0.9, "along c": 1.1}, "electron_density_of_states_mass_mₑ": 1.2, "effective_density_of_conduction_states_at_300_K_per_cm3": 3.3e+19, "conduction_bottom_at": "near k = (0, 0, 0.09)", "distance_to_the_next_conduction_band_eV": 0.01, "hole_mass_mₑ": 0.5, "hole_masses_by_direction_mₑ": {"along c": 0.33, "along b": 0.57, "along a": 0.77}, "hole_density_of_states_mass_mₑ": 0.51, "effective_density_of_valence_states_at_300_K_per_cm3": 9.1e+18, "valence_top_at": "Γ", "distance_to_the_next_valence_band_eV": 0.85}, "ground_state": {"method": "r²SCAN+rVV10", "program": "dft", "energy_above_hull_meV_per_atom": 0, "magnetic_order": "none"}, "notes_on_the_results": {"notes": ["The conduction band comes within 0.02 eV of its bottom at Γ too.", "HSE06 puts a band edge in another valley, so the masses may differ from these.", "The remaining notes are on the crystal's structure and ground state.", "The crystal's relaxation moved far from the starting structure."]}, "run_times": {"this_property": ["r²SCAN+rVV10 single point with band energies, 2 runs (10 atoms, 48 k-points): 12 s (bands at 1 k-point) and 22 s (bands at 60 k-points) on 4 vCPUs (Intel Xeon).", "r²SCAN+rVV10 single point with band energies, 5 runs (10 atoms, 48 k-points): from 10 s (bands at 262 k-points) to 42 s (bands at 320 k-points) on 16 vCPUs, summing to 2.1 min.", "BoltzTraP2, band interpolation and Boltzmann transport (10 atoms, 3 bands, 725 irreducible k-points): 21 s on 4 vCPUs (Intel Xeon).", "Together these used 38 vCPU-minutes."]}}